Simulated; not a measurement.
{"material": "amorphous Si₃₉Mg₂₈La₁₇Al₁₆ oxide", "family": "silicate, aluminate and oxynitride glasses", "design": {"Al": 16, "Mg": 28, "Sr": 0, "La": 17, "Y": 0, "Sc": 0, "Ta": 0, "Ti": 0, "nitrogen": 0}, "nominal_atomic_percent": {"Si": 15.26, "Mg": 10.96, "La": 6.65, "Al": 6.26, "O": 60.86}, "method": "One small cell of this glass, which a learned potential quenched from the melt. r²SCAN in the DFT code relaxed the atoms without spin, in a cell whose volume the potential had set, and HSE06 was run on the result. A gap lies between a cell's highest filled and lowest empty levels at Γ, so tail and defect states count. The formation energy is from the elements' crystals and O₂ and N₂ molecules, with no correction. The quench is many orders of magnitude faster than any real melt's, and the glass has no hydrogen or pores, so a deposited film may be denser or lighter. This composition may crystallise or unmix when it is really melted.", "check_against_measurements": "None of these values has been checked against measurements.", "atoms_in_the_cell": {"Al": 5, "La": 5, "Mg": 9, "O": 48, "Si": 12}, "shows_crystalline_order": false, "formation_energy_ev_per_atom": -3.104, "r2scan_gap_ev": 4.595, "hse06_gap_ev": 5.695, "relaxation": {"converged": true, "steps": 5, "energy_change_ev": -0.078, "largest_force_left_ev_per_angstrom": 0.051}, "structure_from_the_learned_potential": {"cubic_cell_side_angstrom": 10.153, "positions_angstrom": {"Al": [[5.828, 3.476, 1.382], [9.035, 5.128, 3.418], [10.141, 1.986, 3.341], [6.414, 9.828, 9.554], [5.558, 4.378, 8.523]], "La": [[6.786, 8.108, 4.947], [3.535, 7.488, 9.204], [4.42, 2.824, 4.882], [2.798, 3.821, 1.574], [3.552, 0.908, 8.784]], "Mg": [[8.371, 8.099, 0.157], [8.46, 4.867, 0.228], [5.256, 8.8, 1.941], [3.204, 7.16, 3.526], [2.62, 8.518, 6.108], [9.504, 9.307, 7.182], [0.333, 6.119, 8.053], [9.938, 9.262, 3.044], [0.57, 4.023, 5.464]], "O": [[9.345, 3.5, 3.866], [5.719, 6.12, 8.877], [4.878, 3.54, 9.986], [2.103, 6.228, 2.111], [2.886, 1.998, 6.773], [7.194, 6.8, 6.713], [0.558, 2.822, 1.799], [2.443, 6.133, 7.497], [6.193, 0.894, 8.321], [1.16, 6.286, 9.878], [6.792, 2.115, 1.754], [9.754, 8.828, 9.05], [5.096, 6.871, 2.711], [9.635, 5.668, 1.756], [7.699, 9.837, 6.403], [7.445, 5.901, 3.618], [9.093, 8.199, 4.389], [1.537, 7.919, 4.502], [2.913, 0.259, 4.937], [8.831, 0.802, 2.907], [9.43, 3.144, 9.646], [1.941, 2.486, 9.831], [7.301, 3.944, 8.494], [4.872, 9.463, 0.11], [9.815, 4.264, 7.295], [4.599, 4.539, 6.991], [6.825, 4.936, 1.31], [8.466, 6.345, 9.112], [3.357, 1.735, 2.839], [7.169, 7.533, 1.533], [2.164, 9.328, 9.909], [1.081, 10.13, 6.742], [4.746, 3.919, 2.693], [7.01, 8.374, 8.842], [10.109, 5.781, 4.651], [8.502, 1.878, 7.411], [2.623, 4.523, 5.287], [6.216, 1.921, 5.901], [3.475, 9.087, 2.789], [7.593, 10.05, 0.697], [6.431, 9.893, 3.088], [1.146, 0.428, 3.002], [0.081, 0.703, 0.349], [3.927, 6.853, 5.461], [0.899, 2.072, 4.987], [0.059, 7.51, 6.682], [3.688, 9.019, 7.654], [0.222, 8.228, 1.302]], "Si": [[6.554, 6.259, 2.282], [2.745, 0.29, 3.259], [0.78, 6.569, 1.252], [3.409, 5.532, 6.318], [0.603, 9.364, 10.153], [7.103, 1.098, 6.945], [8.76, 3.326, 8.081], [0.144, 7.328, 5.087], [7.381, 0.676, 2.149], [0.462, 2.255, 0.274], [1.835, 1.113, 5.917], [7.099, 6.841, 8.301]]}}, "structure_relaxed_by_dft": {"cubic_cell_side_angstrom": 10.153, "positions_angstrom": {"Al": [[5.83, 3.481, 1.378], [9.002, 5.134, 3.442], [10.13, 1.987, 3.345], [6.439, 9.831, 9.573], [5.568, 4.405, 8.515]], "La": [[6.753, 8.09, 4.985], [3.573, 7.514, 9.216], [4.431, 2.795, 4.875], [2.805, 3.81, 1.565], [3.568, 0.908, 8.782]], "Mg": [[8.39, 8.102, 0.165], [8.467, 4.872, 0.239], [5.245, 8.805, 1.943], [3.191, 7.165, 3.517], [2.583, 8.496, 6.132], [9.521, 9.303, 7.175], [0.329, 6.117, 8.058], [9.913, 9.268, 3.035], [0.57, 4.022, 5.46]], "O": [[9.319, 3.497, 3.865], [5.739, 6.137, 8.905], [4.877, 3.566, 9.979], [2.081, 6.219, 2.13], [2.894, 1.972, 6.775], [7.178, 6.779, 6.729], [0.559, 2.811, 1.801], [2.471, 6.206, 7.456], [6.215, 0.902, 8.349], [1.142, 6.269, 9.882], [6.766, 2.108, 1.767], [9.775, 8.827, 9.049], [5.067, 6.848, 2.636], [9.619, 5.684, 1.774], [7.705, 9.819, 6.439], [7.404, 5.908, 3.615], [9.079, 8.188, 4.382], [1.528, 7.902, 4.525], [2.932, 0.274, 4.912], [8.811, 0.805, 2.938], [9.427, 3.152, 9.653], [1.933, 2.488, 9.819], [7.307, 3.95, 8.491], [4.891, 9.464, 0.108], [9.82, 4.263, 7.299], [4.608, 4.561, 6.988], [6.831, 4.935, 1.302], [8.479, 6.344, 9.119], [3.369, 1.712, 2.794], [7.176, 7.542, 1.521], [2.179, 9.354, 9.925], [1.098, 10.106, 6.704], [4.734, 3.911, 2.677], [7.037, 8.386, 8.84], [10.095, 5.775, 4.662], [8.516, 1.885, 7.395], [2.629, 4.54, 5.28], [6.194, 1.88, 5.924], [3.451, 9.073, 2.766], [7.604, 10.044, 0.729], [6.408, 9.889, 3.107], [1.138, 0.417, 2.997], [0.073, 0.699, 0.342], [3.979, 6.868, 5.432], [0.924, 2.086, 4.976], [0.041, 7.494, 6.682], [3.7, 9.011, 7.651], [0.22, 8.232, 1.3]], "Si": [[6.547, 6.271, 2.256], [2.74, 0.285, 3.237], [0.772, 6.565, 1.259], [3.429, 5.558, 6.292], [0.621, 9.369, 10.152], [7.111, 1.084, 6.963], [8.757, 3.331, 8.075], [0.124, 7.324, 5.087], [7.364, 0.671, 2.18], [0.463, 2.255, 0.278], [1.848, 1.108, 5.899], [7.115, 6.85, 8.316]]}}, "run_times": ["a learned potential's quench at 7 K/ps in LAMMPS, 4 melts to a run, 4 runs (401 atoms): 3,106 to 3,146 s each on 4 vCPUs (Intel Xeon).", "a learned potential's quench of 6 small cells in LAMMPS (79 atoms): 165 s on 4 vCPUs (Intel Xeon).", "r²SCAN relaxation, 6 runs (77 to 79 atoms): 24 to 43 s each on 16 vCPUs (AMD EPYC, Intel Xeon).", "r²SCAN single point, 6 runs (77 to 79 atoms): 5 to 9 s each on 16 vCPUs (AMD EPYC, Intel Xeon).", "HSE06 single point, 6 runs (77 to 79 atoms): 11 to 27 s each on 16 vCPUs (AMD EPYC, Intel Xeon)."]}